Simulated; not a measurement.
{"property": "nucleation of a metal on a surface: a small cluster, flat against heaped", "metal": "Sn", "atoms": 6, "substrate": "bare cubic TaN(100), distorted", "series": ["Sn clusters on bare cubic TaN(100), distorted, by the number of atoms", "Clusters of 6 atoms on bare cubic TaN(100), distorted, by the metal", "Clusters of 6 Sn atoms, by the substrate"], "slab": "The slab was cut from the bulk crystal, with 3 atomic layers. The lowest is held at the bulk's places. Its cell has 96 atoms. Real cubic TaN has vacancies. This perfect, thin slab distorts, which in r²SCAN+rVV10 lifts one top N in four and lowers the energy by about 0.17 eV for each top Ta. That pattern is this cell's, not a measured one, and another functional or an adsorbate can change it. ", "method": "Plane-wave PAW DFT, with a dipole correction, a 3×3 k-mesh and 0.15 eV of Gaussian smearing, from which the energies are extrapolated to none. PBEsol (cutoff 510 eV) chose the structures. r²SCAN+rVV10 (510 eV) and RPBE (510 eV) relaxed those again wherever they give a value, with no wider search. All are on r²SCAN+rVV10's lattice. In the DFT code each final energy had a search for lower electronic states with collinear spins, which doesn't try every magnetic order. There is no spin–orbit, zero-point or thermal term, and no vibrations were calculated. The free atom is in each method's lowest state, which needn't be the real atom's.", "search": "The learned potentials PET-MAD-S v1.6.0 and PET-OMat-S v1.0.0 (with D3) and a third one relaxed 570 random, grown and altered starts, and any that split or came within 4.3 Å of its periodic image was dropped. PBEsol at 450 eV on a 2×2 k-mesh shifted off Γ began to relax 24 of their low structures, and went on with 8, of which 2 had the full settings. A potential also chose some of the relaxations' steps, but every structure here ends on DFT's own forces (at most 0.06 eV/Å, or 0.08 in the other relaxed methods).", "definitions": "A cluster is heaped if an atom sits on top of others, or stands over 1.2 Å above one and clearly further from the slab, so an upright one counts. Any other is called flat, and can be tilted, puckered or even three-dimensional. Either may be a saddle. One under which a bond of the slab has parted counts apart, as reacted. Reactions, alloying and defects weren't searched for. But for their difference, the energies are of the lower of flat and heaped, and a positive binding is a gain.", "known_errors": "This method missed our own marks against measurements. In r²SCAN+rVV10, dimers' binding on metals had a median error of 47% (0.09 eV; always guessing the measured median gives 34%), too strong in 6 of 14, with the right sign in 10 of 11 changes over 0.1 eV. Lone atoms' binding, nearly all on metals, had a median error of 26% (0.53 eV; always guessing the measured median gives 15%), too strong in 21 of 26, with the right sign in 48 of 62 changes over 0.1 eV. Whether the flat cluster of six is the lower gave the observed wetting in 50 of 59 pairs, and wrongly said 'wets' in 9 and 'does not wet' in 0, while guessing that metals alone are wetted gets 50. No nitride, silica or passivated face was among these. A search of twice the effort from another seed, on 25 random pairs of this sort, ended over 0.1 eV lower for 8 of 129 structures and as much higher for 1 (by at most 1.2 eV, or 11% of that one's binding against free atoms). It found 6 forms that the first hadn't, and missed 3. With a denser mesh (and a metal one layer thicker) or a wider sheet, the binding per atom of 12 clusters of four against free atoms moved by at most 0.09 eV (2%). Heaped less flat moved by at most 0.11 eV (10% of its mean size), but for one case whose new search missed the lowest heap, by 2.0 eV.", "doubts": ["Some of these results are doubtful; see the notes after them."], "energies_eV": {"heaped less flat, for the whole cluster (positive if flat is lower)": {"PBEsol": 0.14}, "binding per atom, against lone adatoms": {"PBEsol": 0.05, "r²SCAN+rVV10": 0.03}, "binding of the last atom, against a lone adatom": {"PBEsol": 0.14, "r²SCAN+rVV10": 0.1}, "binding per atom, against free atoms": {"PBEsol": 3.64, "r²SCAN+rVV10": 3.59}, "binding against two clusters, of 4 and 2 atoms": {"PBEsol": 0.08, "r²SCAN+rVV10": 0.53}, "binding against two clusters, of 3 and 3 atoms": {"PBEsol": 0.15, "r²SCAN+rVV10": 0.7}}, "agreement_on_the_sign": {"binding per atom, against lone adatoms": "too close to tell, as a value is within 0.04 eV of zero"}, "changes_of_form": ["In RPBE the flat cluster reacted with the surface.", "In r²SCAN+rVV10 the heaped cluster reacted with the surface.", "In RPBE the heaped cluster reacted with the surface."], "structures_in_PBEsol": {"surface_cell_ang": [[12.41, 0.0], [0.0, 12.41]], "flat": {"shape": "planar", "raised_atoms": 0, "distances_between_neighbours_ang": [2.85, 2.85, 2.87, 2.87, 2.87, 2.97], "each_atom's_nearest_in_the_slab_ang": ["N 2.79, Ta 3.00", "Ta 3.06, Ta 3.12, N 3.20, N 3.50", "N 2.90, Ta 3.01, Ta 3.19", "Ta 2.99, Ta 3.05, N 3.34, N 3.34", "Ta 2.98, Ta 3.03, N 3.20", "N 2.30"], "heights_over_the_clean_slab's_highest_atom_but_H_ang": [2.31, 2.58, 2.34, 2.55, 2.53, 1.93], "largest_move_of_a_slab_atom_but_H_ang": 0.79, "bader_charge_e": -0.5, "atoms'_Hirshfeld_moments_muB": [0.0, 0.0, 0.0, 0.0, 0.0, 0.0], "moment_of_the_cell_muB": 0.0, "work_function_eV": 4.29, "binding_within_the_cluster_lifted_off_and_frozen_eV": 12.73, "binding_of_that_frozen_cluster_to_the_slab_eV": 9.14, "distance_to_its_periodic_image_ang": 5.6, "atoms_from_its_middle_ang": ["Sn -2.25 2.04 -0.06", "Sn 0.43 -1.25 0.21", "Sn -2.41 -0.83 -0.04", "Sn 2.28 0.91 0.17", "Sn 0.42 3.07 0.15", "Sn 1.53 -3.93 -0.44"], "nearest_slab_atoms_ang": ["N 1.67 -3.77 -2.73", "N -1.43 2.40 -2.71", "N -1.35 -0.54 -2.72", "Ta 0.06 3.95 -2.67", "Ta 3.19 0.81 -2.68", "Ta -2.98 0.82 -2.71", "Ta -3.00 -2.15 -2.67", "Ta 0.13 0.94 -1.99", "Ta -0.02 -5.29 -2.69", "Ta 0.00 -2.17 -2.68", "N 1.60 -0.64 -2.70", "N 1.62 2.40 -2.74", "Ta 3.29 -5.40 -2.73", "N -4.63 -0.66 -2.55", "Ta 3.28 -2.17 -2.75"]}, "heaped": {"shape": "three-dimensional", "raised_atoms": 1, "distances_between_neighbours_ang": [2.93, 2.94, 2.94, 2.96, 2.98, 3.0, 3.02, 3.08, 3.12, 3.14], "each_atom's_nearest_in_the_slab_ang": ["N 2.80, Ta 3.05", "Ta 2.96, N 3.10, Ta 3.17", "N 2.76, Ta 3.11, Ta 3.14", "Ta 3.77", "Ta 3.02, Ta 3.06, N 3.33, N 3.33", "Ta 2.98, Ta 3.10, N 3.18"], "heights_over_the_clean_slab's_highest_atom_but_H_ang": [2.28, 2.49, 2.28, 4.2, 2.56, 2.52], "largest_move_of_a_slab_atom_but_H_ang": 0.87, "bader_charge_e": -0.6, "atoms'_Hirshfeld_moments_muB": [0.0, 0.0, 0.0, 0.0, 0.0, 0.0], "moment_of_the_cell_muB": 0.0, "work_function_eV": 4.04, "binding_within_the_cluster_lifted_off_and_frozen_eV": 15.5, "binding_of_that_frozen_cluster_to_the_slab_eV": 6.23, "distance_to_its_periodic_image_ang": 7.8, "atoms_from_its_middle_ang": ["Sn -1.41 2.08 -0.44", "Sn 2.30 -0.87 -0.23", "Sn 1.52 1.99 -0.44", "Sn 0.03 0.09 1.48", "Sn -0.08 -2.58 -0.16", "Sn -2.35 -0.72 -0.20"], "nearest_slab_atoms_ang": ["N 1.46 1.11 -3.05", "N -1.57 1.15 -3.08", "Ta 3.00 -0.39 -3.06", "Ta -3.15 -0.38 -3.05", "Ta -0.02 -3.42 -3.06", "Ta 0.00 2.68 -3.07", "Ta -0.07 -0.36 -2.26", "N 1.41 -1.83 -3.04", "Ta 2.99 2.86 -3.07", "N -1.56 -1.86 -3.06", "Ta -3.24 2.86 -3.08", "N 1.44 4.38 -2.83"]}}, "lone_adatom": {"binding_against_the_free_atom_eV": {"PBEsol": 3.59, "r²SCAN+rVV10": 3.55, "RPBE": 2.66}, "in_PBEsol": {"each_atom's_nearest_in_the_slab_ang": ["N 2.23"], "heights_over_the_clean_slab's_highest_atom_but_H_ang": [1.8], "largest_move_of_a_slab_atom_but_H_ang": 0.42, "bader_charge_e": -0.05, "atoms'_Hirshfeld_moments_muB": [0.0], "moment_of_the_cell_muB": 0.0, "work_function_eV": 3.6}}, "free_atom's_unpaired_electrons": {"PBEsol": 2.0, "r²SCAN+rVV10": 2.0, "RPBE": 2.0}, "clean_slab_in_PBEsol": {"work_function_eV": 3.39}, "other_runs": "Those of the lone adatom, the clean slab and the other references are in this pair's record of two atoms, and each smaller cluster's in its own.", "notes_on_the_results": {"doubts": ["The program questioned the state or energy of the free atom in PBEsol (fractionally_occupied_shell).", "The clean slab is magnetic in r²SCAN+rVV10, which may be an artefact, and the energies there include whatever of that magnetism the metal quenches."]}, "run_times": ["relaxations with a learned potential, and not DFT, 5 runs (102 atoms): 2 to 28 s each on one shared H100.", "search for a cluster's structures on the learned potential PET-MAD-S v1.6.0 (102 atoms): 620 s on 8 vCPUs (AMD EPYC).", "search for a cluster's structures on the learned potential PET-OMat-S v1.0.0 (102 atoms): 612 s on 8 vCPUs (AMD EPYC).", "PBEsol points of a first look at a cluster, in the DFT code, 10 runs (102 atoms): 108 to 448 s each on 8 vCPUs (AMD EPYC, AMD EPYC 9755, Intel Xeon).", "PBEsol points of a first look at a cluster (first steps chosen on PET-OMat-S v1.0.0, corrected to them), in the DFT code, 8 runs (102 atoms): 132 to 505 s each on 8 vCPUs (AMD EPYC, AMD EPYC 9755, Intel Xeon).", "PBEsol points of a first look at a cluster (first steps chosen on PET-MAD-S v1.6.0, corrected to them), in the DFT code, 6 runs (102 atoms): 200 to 318 s each on 8 vCPUs (AMD EPYC, AMD EPYC 9755, Intel Xeon).", "PBEsol points that relax a cluster (first steps chosen on PET-MAD-S v1.6.0, corrected to them), in the DFT code, 6 runs (102 atoms): 329 to 768 s each on 8 vCPUs (AMD EPYC, Intel Xeon).", "PBEsol points that relax a cluster (first steps chosen on PET-OMat-S v1.0.0, corrected to them), in the DFT code (102 atoms): 174 s on 8 vCPUs (AMD EPYC).", "PBEsol points that relax a cluster, in the DFT code (102 atoms): 242 s on 8 vCPUs (AMD EPYC).", "PBEsol points that relax a cluster, with the search for lower states (first steps chosen on PET-MAD-S v1.6.0, corrected to them), in the DFT code (102 atoms): 1,366 s on 32 vCPUs (AMD EPYC 9755).", "PBEsol points that relax a cluster, with the search for lower states, in the DFT code (102 atoms): 1,702 s on 32 vCPUs (AMD EPYC 9755).", "r²SCAN+rVV10 points that relax a cluster, with the search for lower states (first steps chosen on PET-MAD-S v1.6.0, corrected to them), in the DFT code (102 atoms): 7,543 s on 32 vCPUs (AMD EPYC 9755).", "RPBE points that relax a cluster, with the search for lower states (first steps chosen on PET-MAD-S v1.6.0, corrected to them), in the DFT code (102 atoms): 2,775 s on 32 vCPUs (Intel Xeon).", "PBEsol single points of a cluster lifted off its slab, with the search for lower states, in the DFT code, 2 runs (6 atoms): 97 to 127 s each on 8 vCPUs (AMD EPYC 9755, Intel Xeon).", "r²SCAN+rVV10 points that relax a cluster, with the search for lower states, in the DFT code, 2 runs (102 atoms): 2,796 to 6,150 s each on 32 vCPUs (AMD EPYC, Intel Xeon).", "RPBE points that relax a cluster, with the search for lower states, in the DFT code, 2 runs (102 atoms): 1,318 to 4,234 s each on 32 vCPUs (AMD EPYC 9755, Intel Xeon)."]}